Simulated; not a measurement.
{"formula": "Sr2Pd6Ge", "space_group": "Fm-3m", "property": "Bader charges", "method": {"name": "r²SCAN, with Bader's analysis of the density", "program": "our DFT code", "known_error": "In our tests on over 100 crystals, our DFT code's and VASP's mean charges of an element differed by 0.01 e in the median, and by about 0.3 e at most, in perchlorates, where our DFT code's match a calculation with all the electrons."}, "notes": ["A Bader charge is not an oxidation state: in a salt it's usually smaller, and in an alloy it also counts how the atoms share the space.", "Our own script averages the atoms' charges, and gives any maximum of the density on a bond between two like atoms of a non-metal or metalloid to those atoms.", "Electrons between the atoms, as in an electride, count as an atom's unless the density has a maximum there."], "caution": "The crystal's structure or ground state is in some doubt; see the notes after the results.", "structure": {"cell": {"a": 8.824}, "sites": [["Sr", "8c", 0.25, 0.25, 0.25], ["Pd", "24e", 0.2755, 0, 0], ["Ge", "4a", 0, 0, 0]], "relaxed_in": "r²SCAN", "starting_structure": "a guess, made by putting other elements into another crystal's structure, and relaxing or resizing it with learned potentials"}, "values": {"mean_charges_e": {"Sr": 1.36, "Pd": -0.5, "Ge": 0.27}, "mean_basin_volumes_Å3": {"Sr": 16.7, "Pd": 20.7, "Ge": 14.3}}, "ground_state": {"method": "r²SCAN", "program": "our DFT code", "energy_above_hull_meV_per_atom": 0, "magnetic_order": "none"}, "notes_on_the_results": {"notes": ["The remaining notes are on the crystal's structure and ground state.", "Learned potentials relaxed some other structures of this formula and put them higher, and DFT didn't calculate them, so one may still be lower."]}, "run_times": {"this_property": ["Our DFT code, r²SCAN single point with Bader charges (9 atoms, 8×8×8 k-mesh): 15 s on 4 vCPUs (AMD EPYC)."]}}